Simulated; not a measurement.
{"property": "segregation of a dopant, solute or vacancy to a planar fault", "host": "GaSb", "host_structure": "zinc-blende", "fault": "intrinsic stacking fault on (1 1 1)", "guest": "C on a site of Ga, at a charge of +1", "series": ["Guests on sites of Ga at the intrinsic stacking fault on (1 1 1) in zinc-blende GaSb"], "definition": "A segregation energy is that of the cell with the guest at a site, less that with it at the reference, 13.7 Å from the fault's middle. A negative one means that the fault binds the guest. The cell has a uniform background of opposite charge, and no free carriers. The record is for this charge alone, which needn't be the stable one. The fault is polar: in r²SCAN an electron's potential energy steps by −0.018 eV across it, as the height rises towards the cation face. So a positive guest lies 0.018 eV higher anywhere above the fault, until free carriers screen the step. Its energies are shifted to count from the crystal on the other side, with the repeated cell's own field taken out. Every method takes r²SCAN's step, so they agree more than they otherwise would.", "method": "r²SCAN, with plane waves and PAW, in a fixed periodic cell of 192 sites, in which the faults lie 28 Å apart and the guest 15.0 Å from its images. The learned potential PET-MAD, which knows no charge, relaxed 20 starts, with the guest or its neighbours pushed off each site. r²SCAN relaxed every atom, from each ideal site, shaken and without symmetry. The plane waves faded out smoothly about a cutoff of 390 eV, with Gaussian smearing of 0.01 eV, and energies are taken to zero width. The k-mesh was 2×2×1, shifted off Γ. The DFT code's search for lower electronic states ran on each final structure, and included magnetic ones. HSE06 and PBEsol repeated the main sites as single points on r²SCAN's structures, at 390 and 390 eV. The structures were scaled by 0.997 for PBEsol, which brings the pure host to that functional's own volume. There is no spin–orbit coupling, and no vibration or temperature. Neighbours are listed out to 3.24 Å, or to 1.22 times the nearest one's distance if that is more.", "known_errors": "No segregation energy has been checked against a measurement. Wider or longer cells moved ten guests' energies by 0.003 eV (3%) on average, and at most by 0.019. A search with about three times the starts, and harder shakes, changed one of 32 cases drawn at random by over 0.01 eV: an interstitial H, by 0.08. None of those guests had a lone pair.", "segregation_energy_on_the_site_nearest_the_fault's_middle_eV": {"r2SCAN": 0.009, "HSE06": 0.001, "PBEsol": -0.003}, "agreement": "Every method is within 0.01 of zero.", "lowest_site_near_the_fault": {"height_ang": 4.0, "segregation_energy_eV": {"r2SCAN": -0.006, "HSE06": -0.009, "PBEsol": -0.007}}, "sites": [{"height_ang": 0.45, "segregation_energy_eV": {"r2SCAN": 0.009, "HSE06": 0.001, "PBEsol": -0.003}, "r2SCAN": {"without_the_guest": {"stacking": "hexagonal", "neighbours_ang": "3 Sb at 2.658, 1 Sb at 2.669", "bader_charge_e": 0.38}, "neighbours_ang": "3 Sb at 2.311, 1 Sb at 2.339", "move_off_the_site_ang": 0.02, "bader_charge_e": -1.11, "gap_on_a_mesh_that_misses_the_band_edges_eV": 0.51}}, {"height_ang": -3.12, "segregation_energy_eV": {"r2SCAN": 0.042, "HSE06": 0.037, "PBEsol": 0.032}, "r2SCAN": {"without_the_guest": {"stacking": "hexagonal", "neighbours_ang": "3 Sb at 2.656, 1 Sb at 2.670", "bader_charge_e": 0.38}, "neighbours_ang": "3 Sb at 2.316, 1 Sb at 2.343", "move_off_the_site_ang": 0.01, "bader_charge_e": -1.1, "gap_on_a_mesh_that_misses_the_band_edges_eV": 0.5}}, {"height_ang": 4.0, "segregation_energy_eV": {"r2SCAN": -0.006, "HSE06": -0.009, "PBEsol": -0.007}, "r2SCAN": {"without_the_guest": {"stacking": "cubic", "neighbours_ang": "4 Sb at 2.656", "bader_charge_e": 0.38}, "neighbours_ang": "4 Sb at 2.317", "move_off_the_site_ang": 0.01, "bader_charge_e": -1.11, "gap_on_a_mesh_that_misses_the_band_edges_eV": 0.48}}, {"height_ang": 11.08, "segregation_energy_eV": {"r2SCAN": 0.02}, "r2SCAN": {"without_the_guest": {"stacking": "cubic", "neighbours_ang": "4 Sb at 2.655", "bader_charge_e": 0.38}, "neighbours_ang": "4 Sb at 2.321", "move_off_the_site_ang": 0.0, "bader_charge_e": -1.1, "gap_on_a_mesh_that_misses_the_band_edges_eV": 0.43}}, {"height_ang": -13.74, "role": "the reference", "stands_at_eV": 0.0, "r2SCAN": {"without_the_guest": {"stacking": "cubic", "neighbours_ang": "4 Sb at 2.655", "bader_charge_e": 0.38}, "neighbours_ang": "4 Sb at 2.321", "move_off_the_site_ang": 0.0, "bader_charge_e": -1.1, "gap_on_a_mesh_that_misses_the_band_edges_eV": 0.44}}], "clean_fault_r2SCAN": {"energy_mJ_per_m2": 48.8, "expansion_along_the_normal_ang": 0.031, "volume_for_each_site_ang3": 28.86}, "perfect_crystal_r2SCAN": {"space_group": "F-43m (216)", "unstrained_cell_to_which_the_indices_refer": {"a_ang": 6.132, "b_ang": 6.132, "c_ang": 6.132, "alpha": 90.0, "beta": 90.0, "gamma": 90.0}, "bulk_modulus_at_fixed_shape_and_sites_GPa": 54, "unstrained_gap_eV": 0.42}, "structures_r2SCAN": {"about": "The atoms are those nearest the guest, in Å from it, with z along the fault's normal.", "cell_ang": [[13.009, -7.511, 0.0], [0.0, 15.021, 0.0], [0.0, 0.0, 28.356]], "at_a_height_of_0.45_ang": ["C 0.000 0.000 0.000", "Sb -1.886 -1.089 -0.768", "Sb 0.002 2.181 -0.768", "Sb 1.890 -1.090 -0.768", "Sb 0.002 0.001 2.339", "Ga -2.076 -3.702 0.045", "Ga -4.244 0.052 0.045", "Ga 2.168 3.649 0.045", "Ga 4.244 0.052 0.045", "Ga -2.166 3.651 0.045", "Ga 2.079 -3.702 0.045", "Ga -2.095 -1.211 -3.496", "Ga 0.002 2.422 -3.497", "Ga 2.100 -1.211 -3.496", "Ga -2.148 -1.240 3.470", "Ga 0.003 2.484 3.470", "Ga 2.153 -1.240 3.470", "Sb 0.002 0.000 -4.523"], "at_the_reference": ["C 0.000 0.000 0.000", "Sb -0.002 -0.002 2.318", "Sb 1.895 1.094 -0.775", "Sb -0.001 -2.189 -0.775", "Sb -1.896 1.093 -0.774", "Ga 2.148 -1.242 3.439", "Ga -0.001 2.481 3.439", "Ga 2.089 1.206 -3.488", "Ga -2.090 1.206 -3.488", "Ga -2.152 -1.243 3.439", "Ga 0.000 -2.413 -3.489", "Ga 2.090 3.699 0.024", "Ga 4.249 -0.040 0.024", "Ga 2.158 -3.661 0.024", "Ga -2.091 3.699 0.024", "Ga -2.159 -3.660 0.025", "Ga -4.249 -0.041 0.025"]}, "run_times": ["r²SCAN relaxation of the perfect crystal, in the DFT code (2 atoms): 9 s on 8 vCPUs (AMD EPYC).", "r²SCAN relaxation of a fault, with single points of it and of the perfect crystal, in the DFT code, 2 runs (16 to 28 atoms): 70 to 165 s each on 16 vCPUs (AMD EPYC).", "a search of a guest's sites and forms on the learned potential PET-MAD (192 atoms): 87 s on 16 vCPUs (AMD EPYC).", "r²SCAN runs of the wide cell without a guest, in the DFT code, 2 runs (192 atoms): 136 to 234 s each on 16 vCPUs (AMD EPYC, Intel Xeon).", "r²SCAN relaxation and single point of a guest at one site, in the DFT code, 5 runs (192 atoms): 716 to 3,621 s each on 16 vCPUs (AMD EPYC, Intel Xeon).", "HSE06 single points on r²SCAN's structures, in the DFT code (192 atoms): 129 s on one H100.", "PBEsol search for the perfect crystal's volume, in the DFT code (2 atoms): 5 s on 8 vCPUs (AMD EPYC).", "PBEsol single points on r²SCAN's structures, in the DFT code, 4 runs (192 atoms): 472 to 758 s each on 16 vCPUs (AMD EPYC 9755, Intel Xeon 6975P-C)."]}